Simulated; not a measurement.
{"formula": "GdTc3O12", "space_group": "R3c", "property": "Bader charges", "method": {"name": "r²SCAN, with Bader's analysis of the density", "program": "our DFT code", "known_error": "In our tests on over 100 crystals, our DFT code's and VASP's mean charges of an element differed by 0.01 e in the median, and by about 0.3 e at most, in perchlorates, where our DFT code's match a calculation with all the electrons."}, "notes": ["Sites are numbered by element in the order of the structure's list, and are given only where an element's atoms differ by 0.05 e or more.", "A Bader charge is not an oxidation state: in a salt it's usually smaller, and in an alloy it also counts how the atoms share the space.", "Our own script averages the atoms' charges, and gives any maximum of the density on a bond between two like atoms of a non-metal or metalloid to those atoms.", "The remaining notes are on the crystal's structure and ground state.", "The gap in r²SCAN is typically 20 to 30% too narrow, by our tests.", "r²SCAN can choose the wrong magnetic order, or give one to a crystal that really has none."], "caution": "The crystal's structure or ground state is in some doubt; see the notes after the results.", "structure": {"cell": {"a": 10.598, "c": 21.34}, "sites": [["Gd", "6a", 0, 0, 0], ["Tc", "18b", 0.0419, 0.2663, 0.1402], ["O", "18b", 0.0067, 0.1665, 0.071], ["O", "18b", 0.1215, 0.2071, 0.1914], ["O", "18b", 0.0886, 0.3094, 0.8387], ["O", "18b", 0.1607, 0.4516, 0.1251]], "relaxed_in": "r²SCAN", "starting_structure": "a guess, made by putting other elements into another crystal's structure, and relaxing or resizing it with learned potentials"}, "values": {"mean_charges_e": {"Gd": 2.3, "Tc": 2.63, "O": -0.85}, "charges_of_unlike_sites_e": {"O1": -0.97, "O2": -0.72, "O3": -0.71, "O4": -0.98}, "mean_basin_volumes_Å3": {"Gd": 15.7, "Tc": 11.3, "O": 19.0}}, "ground_state": {"method": "r²SCAN", "program": "our DFT code", "energy_above_hull_meV_per_atom": 0, "magnetic_order": "ferromagnetic", "kind_of_order_is_decided_in_this_method": false}, "notes_on_the_results": {"notes": ["The basins leave out 20% of the cell, where the density is under 0.001 electrons per bohr³.", "The remaining notes are on the crystal's structure and ground state.", "The crystal's relaxation moved far from the starting structure.", "The magnetic order is undecided, since the lowest states are too close to rank with confidence. The spins lie 7.1 Å or more apart and hardly couple, so they would be paramagnetic at all but the lowest temperatures."]}, "run_times": {"this_property": ["Our DFT code, r²SCAN single point with Bader charges, 2 runs (32 atoms, 4×4×4 k-mesh, spin-polarised): 14 to 19 min each on 16 vCPUs (Intel Xeon)."]}}